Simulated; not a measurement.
{"formula": "AgGeTe3", "space_group": "Cc", "property": "effective masses", "method": {"name": "r²SCAN+rVV10 without spin–orbit coupling or phonons, as the bare bands' conductivity masses, averaged over each edge's carriers at 300 K", "program": "The DFT code and BoltzTraP2 26.3.1", "known_error": "In our tests against HSE06 with spin–orbit coupling, r²SCAN's mean masses were 8% off for the electrons of 12 semiconductors and 13% off for the holes of nine, which were mostly too light."}, "notes": ["A carrier's mass is the harmonic mean over directions.", "The distance to the next band is the least at one k-point, among the states within 0.1 eV of the edge.", "Spin–orbit coupling on its heavy atoms can change the masses markedly.", "Coordinates of k are in the reciprocal axes of the conventional cell.", "The remaining notes are on the crystal's structure and ground state.", "r²SCAN+rVV10 puts Cu's and Ag's filled d levels too high, so such a compound's gap is typically 0.6 to 1.1 eV too narrow, and can close.", "With spin–orbit coupling a gap in r²SCAN+rVV10 is usually too narrow, so it needn't be nearer the real one than the gap without."], "caution": "The crystal's structure or ground state is in some doubt; see the notes after the results.", "structure": {"cell": {"a": 7.287, "b": 12.81, "c": 13.409, "beta": 99.98}, "sites": [["Ag", "4a", 0, 0.0179, 0], ["Ag", "4a", 0.1588, 0.1795, 0.2516], ["Ge", "4a", 0.0095, 0.3044, 0.4962], ["Ge", "4a", 0.1515, 0.149, 0.7499], ["Te", "4a", 0.0166, 0.3315, 0.6897], ["Te", "4a", 0.1127, 0.4707, 0.4084], ["Te", "4a", 0.1495, 0.2051, 0.9386], ["Te", "4a", 0.2194, 0.1505, 0.4666], ["Te", "4a", 0.433, 0.4941, 0.6964], ["Te", "4a", 0.4947, 0.1234, 0.7135]], "relaxed_in": "r²SCAN+rVV10", "starting_structure": "a guess, made by putting other elements into another crystal's structure, and relaxing or resizing it with learned potentials"}, "values": {"electron_mass_mₑ": 0.61, "electron_masses_by_direction_mₑ": {"at 17° from [101]": 0.39, "at 17° from [10−1]": 0.8, "along b": 0.92}, "electron_density_of_states_mass_mₑ": 1.1, "effective_density_of_conduction_states_at_300_K_per_cm3": 3.1e+19, "conduction_bottom_at": "near k = (0.32, 1, 0.05)", "distance_to_the_next_conduction_band_eV": 0.01, "hole_mass_mₑ": 1.6, "hole_masses_by_direction_mₑ": {"normal to the bc plane": 1.4, "along b": 1.4, "along c": 2.7}, "hole_density_of_states_mass_mₑ": 3.1, "effective_density_of_valence_states_at_300_K_per_cm3": 1.3e+20, "valence_top_at": "Γ", "distance_to_the_next_valence_band_eV": 0.0}, "ground_state": {"method": "r²SCAN+rVV10", "program": "dft", "energy_above_hull_meV_per_atom": 3, "magnetic_order": "none"}, "notes_on_the_results": {"notes": ["The remaining notes are on the crystal's structure and ground state.", "The ground state's band edges weren't searched for again with spin–orbit coupling, so its gap with that may be too wide."]}, "run_times": {"this_property": ["r²SCAN+rVV10 single point with band energies, 7 runs (20 atoms, 40 k-points): from 18 s (bands at 1 k-point) to 3.6 min (bands at 320 k-points) on 16 vCPUs (AMD EPYC), summing to 13 min.", "BoltzTraP2, band interpolation and Boltzmann transport (20 atoms, 9 bands, 523 irreducible k-points): 22 s on 4 vCPUs (AMD EPYC).", "Together these used 3.4 vCPU-hours."]}}